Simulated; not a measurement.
{"material": "Pm-3m ScAl₃(110) on C2/m MgMoO₄(110)", "family": "metals on semiconductors and insulators", "design": {"substrate": "MgMoO4", "film": "ScAl3", "fit": 1}, "method": "One abrupt interface between two stoichiometric slabs in vacuum, at 0 K, with the film strained to the substrate. Indices are on the axes of each space group's standard setting. Each crystal was relaxed beforehand in r²SCAN+rVV10 in VASP. The learned potential PET-MAD ranked its faces and endings, and with D3 chose the arrangement, and but for magnetic metals and some other magnets set the film's thinning and inner displacements and each slab's far face, which DFT holds as they are. r²SCAN+rVV10 in our DFT code (PAW, 480 eV, dipole correction) relaxed up to 6 Å on each side of the interface, and the same atoms of each slab alone, for up to three pairs of endings. The values are those of the pair with the highest work of separation less the cost of its two cuts, which is the potential's less what the bare slabs gain in DFT. Band edges are those of the unstrained bulk crystals in HSE06, plus any spin–orbit shift from r²SCAN in VASP, lined up by the atoms' potentials in each slab's middle, and followed to the interface along any field there.", "check_against_measurements": {"summary": "The barriers were compared with published measurements on 249 pairs, whatever face was measured and with a pair's two barriers related by its measured gap, and were 0.45 eV off for electrons and 0.53 for holes (root mean square), with the largest misses on wide gaps. Their differences between two substrates under one metal beat predicting none, though for electrons only narrowly without the gaps of over 5 eV, but those between two metals on one substrate didn't: they were 0.44 eV off against 0.38, though 70% of those measured at 0.2 eV or more had the right sign. The works were compared with those of 62 pairs, mostly from liquid drops on ceramics or glass and then raised by 28% (the median by which the solid metals' calculated surface energies exceed their liquids' measured surface tensions), and were 0.76 J/m² too high on average, most of all on nitrides, SiC and diamond, and their differences were worse than predicting none (1.04 against 0.54 J/m²). The dipole is unchecked. Where two metals' barriers were calculated to differ by 0.65 eV or more, the measured difference was typically a third of that, so a ranking of metals is the calculation's, and may not hold in real contacts. The 25 electron barriers that were calculated at 0.6 eV or less, with 1.5 eV or more for holes, were 0.5 eV too low on average. About a fifth of the library was added after this comparison: most of its magnets, ordered alloys and semimetals, every crystal of over 24 atoms, and those with Pr, Nd or a noble gas. Eleven electron barriers with those metals, seven of them Cr's, were then 0.77 eV off, or 0.43 without Cr on BN, which was 2.2 eV too low. Three more were stopped unfinished.", "properties": {"electron barrier": {"bar": "missed, with an error in a change of substrate of 0.63 eV, against a bar of 0.40 and 1.31 for predicting no change", "least_change_taken_as_resolved": "0.65 eV"}, "hole barrier": {"bar": "missed, with an error in a change of substrate of 0.80 eV, against a bar of 0.40 and 1.71 for predicting no change", "least_change_taken_as_resolved": "0.8 eV"}}, "failed": {"a barrier's change between two metals on one substrate": "an error of 0.44 eV, against a bar of 0.40 and 0.38 for predicting no change", "work of separation": "an error in a change of 1.04 J/m², against a bar of 0.45 and 0.54 for predicting no change"}}, "known_limit": "Against measurements of liquid metals on crystals with a gap, this method's works of separation did worse than predicting no change. They are those of ideal, clean faces, and can be many times the measured ones, above all on diamond, SiC and nitrides.", "warnings": ["Nothing tests how far the two crystals would react in time, or whether this interface could be grown. Other faces, endings or oxygen contents can give very different values."], "caution": "Some of these results are doubtful; see the notes after them.", "substrate": {"formula": "MgMoO4", "space_group": "C2/m", "lattice_lengths_A": [10.24, 9.211, 7.018], "face": "(110)", "cells_in_the_ending": 1, "outer_planes_before_relaxing": "O₂, Mg₂O₄ at 0.6 Å, Mo₂ at 1.0 Å, O₃ at 2.6 Å", "on_the_relaxed_bare_face": "each element's outermost atom lies at a depth of 0.0 Å for O, 0.5 Å for Mg and 0.8 Å for Mo", "hse06_gap_eV": 5.12, "r2scan_rvv10_gap_without_spin_orbit_coupling_eV": 4.03, "spin_orbit_coupling_included": true, "bare_ionisation_energy_eV": 7.97, "bare_electron_affinity_eV": 2.86}, "film": {"formula": "ScAl3", "space_group": "Pm-3m", "lattice_lengths_A": [4.079, 4.079, 4.079], "face": "(110)", "cells_in_the_ending": 1, "outer_planes_before_relaxing": "ScAl, Al₂ at 1.4 Å, ScAl at 2.9 Å", "on_the_relaxed_bare_face": "each element's outermost atom lies at a depth of 0.0 Å for Sc and 0.0 Å for Al", "note": "The lattice lengths are the unstrained crystal's, and the bare levels the strained film's.", "bare_work_function_eV": 3.61}, "fit": "4 cells of ScAl₃(110) on 2 of MgMoO₄(110), with [1-1-1] along [001], in 94.3 Å² and 208 atoms; the film is strained by +2.9% and −2.7% in the plane and +0.0% along its normal", "values": {"electron_barrier_eV": 0.8, "hole_barrier_eV": 4.31, "work_of_separation_J_per_m2": 1.17, "shortest_distance_across_A": 1.77, "interface_dipole_eV": -0.05}, "standard_errors": {}, "definitions": {"electron_barrier_eV": "The substrate's conduction edge less the Fermi level.", "hole_barrier_eV": "The Fermi level less the substrate's valence edge.", "work_of_separation_J_per_m2": "The energy to part the interface into two relaxed slabs, with the film still strained.", "shortest_distance_across_A": "The shortest distance between an atom of the substrate and one of the film.", "interface_dipole_eV": "How far joining raises the film's levels against the substrate's, from where a common vacuum level puts them."}, "search": ["the learned potential PET-MAD, with D3's dispersion, relaxed 32 placings of 2 pairs of endings, and has a work of separation of 1.35 J/m² for this one", "MgMoO₄ ends, before relaxing and in one cell of its face, in O₂, Mg₂O₄ at 0.6 Å, Mo₂ at 1.0 Å, O₃ at 2.6 Å", "ScAl₃ ends, before relaxing and in one cell of its face, in ScAl, Al₂ at 1.4 Å, ScAl at 2.9 Å"], "other_endings": ["in the same DFT with ScAl₃ ending in Al₂, ScAl at 1.4 Å, Al₂ at 2.9 Å, which ranks 0.39 J/m² behind: electron barrier 0.53 eV, hole barrier 4.58 eV, dipole +0.67 eV and work of separation 0.78 J/m², with a bare work function of 4.06 eV for ScAl₃ and Al–O nearest across (its joined cell's furthest atom, of O, moved 0.80 Å)"], "bonding": "shortest distance across 1.77 Å (Al–O, the film's atom first); contacts within 1.17 times their covalent radii and 0.7 Å of both atoms' shortest: Al–O 2.1 per nm² at 1.77–1.82 Å, Sc–O 9.5 per nm² at 1.98–2.27 Å, Al–Mg 1.1 per nm² at 2.90 Å, Al–Mo 1.1 per nm² at 2.99 Å", "structure": {"cell_A": [[1.559, 6.843, 0.0], [-13.773, 0.0, 0.0], [0.0, 0.0, 44.8]], "symbols": "O O Mg O O Mg O O Mo Mo O O O O Mo Mo O O Mg O O Mg O O O O Mg O O Mg O O Mo Mo O O O O Mo Mo O O Mg O O Mg O O O O Mg O O Mg O O Mo Mo O O O O Mo Mo O O Mg O O Mg O O O O Mg O O Mg O O Mo Mo O O O O Mo Mo O O Mg O O Mg O O O O Mg O O Mg O O Mo Mo O O O O Mo Mo O O Mg O O Mg O O O O Mg O O Mg O O Mo Mo O O O O Mo Mo O O Mg O O Mg O O Al Al Sc Al Al Al Sc Al Al Al Sc Al Al Al Sc Al Al Al Sc Al Al Al Sc Al Al Al Sc Al Al Al Sc Al Al Al Sc Al Al Al Sc Al Al Al Sc Al Al Al Sc Al Al Al Sc Al Al Al Sc Al Al Al Sc Al Al Al Sc Al", "substrate_atoms": 144, "positions_from_the_learned_potential_A": [[-1.37, 4.83, 7.23], [0.3, 2.54, 7.48], [-1.75, 2.88, 7.69], [-1.72, 0.81, 7.46], [-5.47, 5.37, 7.66], [-6.57, 0.49, 7.85], [-3.75, 3.11, 7.66], [-4.56, 0.21, 7.72], [-1.4, 6.41, 8.01], [-5.33, 3.68, 8.16], [-1.88, 3.07, 9.66], [-1.1, 6.16, 9.72], [-6.27, 0.65, 9.81], [-5.54, 3.63, 9.89], [-2.13, 2.99, 11.37], [-6.01, 0.25, 11.48], [-2.89, 6.38, 11.73], [-3.7, 3.53, 11.84], [-0.86, 6.2, 11.75], [-1.98, 1.32, 11.86], [1.2, 5.84, 11.84], [-5.68, 3.79, 11.92], [-0.9, 4.11, 12.18], [-5.99, 1.81, 12.38], [-0.68, 6.26, 13.86], [-5.78, 3.97, 14.06], [-0.99, 4.29, 14.31], [-0.98, 2.24, 14.42], [-4.71, 6.76, 14.45], [-5.81, 1.88, 14.46], [-2.98, 4.51, 14.52], [-3.78, 1.67, 14.54], [-2.21, 0.96, 14.79], [-4.58, 5.07, 14.93], [-1.03, 4.52, 16.31], [-1.95, 0.56, 16.46], [-5.56, 2.08, 16.48], [-4.92, 4.96, 16.63], [-1.37, 4.41, 18.01], [-5.3, 1.67, 18.15], [-3.73, 0.96, 18.4], [-2.97, 4.96, 18.42], [-1.7, 0.75, 18.47], [-1.24, 2.72, 18.48], [-6.53, 0.39, 18.52], [-4.96, 5.19, 18.63], [-0.17, 5.51, 18.88], [-5.27, 3.22, 19.08], [-1.51, 0.82, 20.56], [-5.05, 5.37, 20.76], [-0.22, 5.71, 20.99], [-0.34, 3.66, 21.1], [-5.52, 1.27, 21.19], [-5.15, 3.25, 21.13], [-2.19, 5.94, 21.37], [-3.16, 3.13, 21.03], [-1.62, 2.41, 21.38], [-3.83, 6.43, 21.65], [0.18, 6.04, 23.02], [-1.59, 2.06, 23.08], [-4.81, 3.2, 23.26], [-4.17, 6.32, 23.37], [0.09, 5.07, 24.46], [-4.85, 2.95, 24.95], [-3.06, 2.13, 25.44], [-1.82, 5.23, 24.8], [-1.15, 1.4, 24.85], [-0.31, 3.32, 25.64], [-5.7, 1.37, 25.63], [-3.33, 6.44, 25.13], [0.09, 6.56, 25.89], [-4.19, 4.6, 25.99], [-8.26, 4.83, 7.23], [-6.59, 2.54, 7.48], [-8.63, 2.88, 7.69], [-8.61, 0.81, 7.46], [-12.36, 5.37, 7.66], [-13.45, 0.49, 7.85], [-10.64, 3.11, 7.66], [-11.44, 0.21, 7.72], [-8.28, 6.41, 8.01], [-12.22, 3.68, 8.16], [-8.77, 3.07, 9.66], [-7.99, 6.16, 9.72], [-13.15, 0.65, 9.81], [-12.42, 3.63, 9.89], [-9.01, 2.99, 11.37], [-12.9, 0.25, 11.48], [-9.78, 6.38, 11.73], [-10.59, 3.53, 11.84], [-7.75, 6.2, 11.75], [-8.86, 1.32, 11.86], [-5.69, 5.84, 11.84], [-12.57, 3.79, 11.92], [-7.79, 4.11, 12.18], [-12.88, 1.81, 12.38], [-7.57, 6.26, 13.86], [-12.66, 3.97, 14.06], [-7.88, 4.29, 14.31], [-7.87, 2.24, 14.42], [-11.59, 6.76, 14.45], [-12.69, 1.88, 14.46], [-9.87, 4.51, 14.52], [-10.67, 1.67, 14.54], [-9.09, 0.96, 14.79], [-11.47, 5.07, 14.93], [-7.92, 4.52, 16.31], [-8.84, 0.56, 16.46], [-12.45, 2.08, 16.48], [-11.81, 4.96, 16.63], [-8.26, 4.41, 18.01], [-12.19, 1.67, 18.15], [-10.62, 0.96, 18.4], [-9.85, 4.96, 18.42], [-8.59, 0.75, 18.47], [-8.13, 2.72, 18.48], [-13.41, 0.39, 18.52], [-11.84, 5.19, 18.63], [-7.06, 5.51, 18.88], [-12.15, 3.22, 19.08], [-8.4, 0.82, 20.56], [-11.94, 5.37, 20.76], [-7.14, 5.68, 20.95], [-7.21, 3.62, 21.14], [-12.46, 1.26, 21.51], [-12.1, 3.25, 21.28], [-9.09, 6.02, 20.84], [-10.05, 3.04, 21.45], [-8.44, 2.35, 21.49], [-10.62, 6.36, 21.58], [-7.2, 5.85, 22.99], [-8.06, 1.9, 23.14], [-12.64, 3.61, 23.45], [-10.47, 5.79, 23.21], [-7.28, 5.61, 24.71], [-11.93, 2.63, 24.97], [-10.21, 2.36, 24.83], [-8.93, 5.66, 25.62], [-8.19, 2.21, 25.06], [-6.76, 3.86, 25.03], [-12.92, 1.09, 24.74], [-10.78, 6.13, 25.09], [-8.06, 0.18, 25.59], [-11.98, 4.65, 25.56], [-1.66, 4.5, 37.57], [-4.39, 0.29, 37.57], [-0.34, 6.67, 36.14], [0.8, 4.11, 36.42], [-4.38, 0.27, 34.77], [-1.68, 4.52, 34.76], [0.8, 4.11, 33.33], [-0.34, 6.67, 33.3], [-1.67, 4.52, 31.83], [-4.37, 0.27, 31.82], [-0.34, 6.68, 30.39], [0.79, 4.11, 30.4], [-4.41, 0.3, 28.81], [-1.7, 4.53, 28.9], [0.89, 4.07, 27.38], [-0.4, 6.79, 27.57], [-5.5, 2.79, 37.57], [-6.66, 5.42, 37.57], [-4.17, 4.96, 36.14], [-3.03, 2.39, 36.42], [-6.66, 5.4, 34.77], [-5.51, 2.81, 34.76], [-3.03, 2.39, 33.33], [-4.17, 4.96, 33.3], [-5.5, 2.79, 31.84], [-6.65, 5.4, 31.86], [-4.16, 4.94, 30.5], [-3.03, 2.39, 30.32], [-6.64, 5.39, 28.98], [-5.51, 2.78, 29.0], [-2.21, 3.77, 26.12], [-4.26, 4.99, 27.78], [-9.33, 1.08, 37.57], [-10.5, 3.71, 37.57], [-8.0, 3.25, 36.14], [-6.86, 0.68, 36.42], [-10.49, 3.69, 34.77], [-9.34, 1.1, 34.76], [-6.86, 0.68, 33.33], [-8.0, 3.25, 33.3], [-9.34, 1.1, 31.87], [-10.51, 3.69, 31.87], [-8.01, 3.26, 30.55], [-6.84, 0.68, 30.39], [-10.47, 3.69, 29.02], [-9.33, 1.11, 29.01], [-6.9, 0.75, 27.29], [-8.02, 3.2, 27.78], [-11.6, 6.21, 37.57], [-0.56, 2.0, 37.57], [-11.83, 1.54, 36.14], [-9.14, 5.82, 36.42], [-0.55, 1.98, 34.77], [-11.62, 6.23, 34.76], [-9.14, 5.82, 33.33], [-11.84, 1.54, 33.3], [-11.63, 6.24, 31.84], [-0.56, 1.98, 31.82], [-11.84, 1.56, 30.48], [-9.15, 5.83, 30.48], [-0.58, 2.0, 28.91], [-11.61, 6.27, 28.91], [-9.08, 5.8, 27.65], [-11.77, 1.55, 27.64]], "relaxed_positions_A": [[-1.37, 4.83, 7.23], [0.3, 2.54, 7.48], [-1.75, 2.88, 7.69], [-1.72, 0.81, 7.46], [-5.47, 5.37, 7.66], [-6.57, 0.49, 7.85], [-3.75, 3.11, 7.66], [-4.56, 0.21, 7.72], [-1.4, 6.41, 8.01], [-5.33, 3.68, 8.16], [-1.88, 3.07, 9.66], [-1.1, 6.16, 9.72], [-6.27, 0.65, 9.81], [-5.54, 3.63, 9.89], [-2.13, 2.99, 11.37], [-6.01, 0.25, 11.48], [-2.89, 6.38, 11.73], [-3.7, 3.53, 11.84], [-0.86, 6.2, 11.75], [-1.98, 1.32, 11.86], [1.2, 5.84, 11.84], [-5.68, 3.79, 11.92], [-0.9, 4.11, 12.18], [-5.99, 1.81, 12.38], [-0.68, 6.26, 13.86], [-5.78, 3.97, 14.06], [-0.99, 4.29, 14.31], [-0.98, 2.24, 14.42], [-4.71, 6.76, 14.45], [-5.81, 1.88, 14.46], [-2.98, 4.51, 14.52], [-3.78, 1.67, 14.54], [-2.21, 0.96, 14.79], [-4.58, 5.07, 14.93], [-1.03, 4.52, 16.31], [-1.95, 0.56, 16.46], [-5.56, 2.08, 16.48], [-4.92, 4.96, 16.63], [-1.37, 4.41, 18.01], [-5.3, 1.67, 18.15], [-3.73, 0.96, 18.4], [-2.97, 4.96, 18.42], [-1.7, 0.75, 18.47], [-1.24, 2.72, 18.48], [-6.53, 0.39, 18.52], [-4.96, 5.19, 18.63], [-0.17, 5.51, 18.88], [-5.27, 3.22, 19.08], [-1.51, 0.82, 20.56], [-5.05, 5.37, 20.76], [-0.2, 5.72, 21.05], [-0.35, 3.66, 21.08], [-5.52, 1.25, 21.11], [-5.16, 3.24, 21.16], [-2.19, 5.92, 21.31], [-3.17, 3.14, 20.97], [-1.63, 2.43, 21.36], [-3.81, 6.43, 21.64], [0.28, 6.08, 23.02], [-1.63, 2.1, 23.06], [-4.82, 3.14, 23.23], [-4.1, 6.37, 23.36], [0.1, 5.11, 24.47], [-4.89, 2.96, 24.94], [-3.1, 2.1, 25.41], [-1.82, 5.18, 24.73], [-1.18, 1.39, 24.82], [-0.29, 3.27, 25.6], [-5.74, 1.4, 25.62], [-3.25, 6.49, 25.15], [0.01, 6.57, 25.88], [-4.17, 4.6, 25.97], [-8.26, 4.83, 7.23], [-6.59, 2.54, 7.48], [-8.63, 2.88, 7.69], [-8.61, 0.81, 7.46], [-12.36, 5.37, 7.66], [-13.45, 0.49, 7.85], [-10.64, 3.11, 7.66], [-11.44, 0.21, 7.72], [-8.28, 6.41, 8.01], [-12.22, 3.68, 8.16], [-8.77, 3.07, 9.66], [-7.99, 6.16, 9.72], [-13.15, 0.65, 9.81], [-12.42, 3.63, 9.89], [-9.01, 2.99, 11.37], [-12.9, 0.25, 11.48], [-9.78, 6.38, 11.73], [-10.59, 3.53, 11.84], [-7.75, 6.2, 11.75], [-8.86, 1.32, 11.86], [-5.69, 5.84, 11.84], [-12.57, 3.79, 11.92], [-7.79, 4.11, 12.18], [-12.88, 1.81, 12.38], [-7.57, 6.26, 13.86], [-12.66, 3.97, 14.06], [-7.88, 4.29, 14.31], [-7.87, 2.24, 14.42], [-11.59, 6.76, 14.45], [-12.69, 1.88, 14.46], [-9.87, 4.51, 14.52], [-10.67, 1.67, 14.54], [-9.09, 0.96, 14.79], [-11.47, 5.07, 14.93], [-7.92, 4.52, 16.31], [-8.84, 0.56, 16.46], [-12.45, 2.08, 16.48], [-11.81, 4.96, 16.63], [-8.26, 4.41, 18.01], [-12.19, 1.67, 18.15], [-10.62, 0.96, 18.4], [-9.85, 4.96, 18.42], [-8.59, 0.75, 18.47], [-8.13, 2.72, 18.48], [-13.41, 0.39, 18.52], [-11.84, 5.19, 18.63], [-7.06, 5.51, 18.88], [-12.15, 3.22, 19.08], [-8.4, 0.82, 20.56], [-11.94, 5.37, 20.76], [-7.14, 5.68, 21.0], [-7.22, 3.62, 21.1], [-12.46, 1.24, 21.51], [-12.12, 3.25, 21.36], [-9.1, 6.02, 20.82], [-10.06, 3.05, 21.42], [-8.45, 2.36, 21.49], [-10.61, 6.35, 21.59], [-7.21, 5.82, 23.01], [-8.09, 1.94, 23.14], [-12.66, 3.59, 23.39], [-10.43, 5.75, 23.21], [-7.25, 5.69, 24.75], [-12.0, 2.6, 24.9], [-10.26, 2.4, 24.78], [-8.9, 5.55, 25.61], [-8.24, 2.3, 25.06], [-6.71, 3.92, 25.08], [-12.96, 1.04, 24.69], [-10.76, 6.08, 25.11], [-8.1, 0.3, 25.59], [-12.01, 4.62, 25.56], [-1.67, 4.51, 37.61], [-4.4, 0.3, 37.61], [-0.34, 6.68, 36.17], [0.79, 4.11, 36.46], [-4.39, 0.28, 34.8], [-1.69, 4.53, 34.8], [0.79, 4.11, 33.36], [-0.34, 6.68, 33.34], [-1.67, 4.53, 31.85], [-4.38, 0.28, 31.84], [-0.35, 6.68, 30.4], [0.78, 4.12, 30.41], [-4.41, 0.31, 28.88], [-1.7, 4.53, 28.89], [0.87, 4.02, 27.39], [-0.46, 6.72, 27.58], [-5.5, 2.8, 37.61], [-6.67, 5.43, 37.61], [-4.18, 4.97, 36.17], [-3.04, 2.4, 36.46], [-6.67, 5.41, 34.8], [-5.52, 2.82, 34.8], [-3.04, 2.4, 33.36], [-4.18, 4.97, 33.34], [-5.51, 2.81, 31.86], [-6.66, 5.41, 31.88], [-4.16, 4.96, 30.5], [-3.03, 2.39, 30.36], [-6.65, 5.39, 29.01], [-5.53, 2.79, 29.04], [-2.21, 3.74, 26.08], [-4.28, 4.99, 27.74], [-9.34, 1.08, 37.61], [-10.5, 3.72, 37.61], [-8.01, 3.26, 36.17], [-6.87, 0.69, 36.46], [-10.5, 3.7, 34.8], [-9.35, 1.11, 34.8], [-6.87, 0.69, 33.36], [-8.01, 3.26, 33.34], [-9.35, 1.1, 31.89], [-10.52, 3.7, 31.88], [-8.03, 3.26, 30.57], [-6.86, 0.69, 30.41], [-10.47, 3.68, 29.02], [-9.34, 1.13, 29.02], [-6.89, 0.76, 27.3], [-8.01, 3.23, 27.8], [-11.61, 6.22, 37.61], [-0.56, 2.01, 37.61], [-11.84, 1.55, 36.17], [-9.15, 5.83, 36.46], [-0.56, 1.99, 34.8], [-11.63, 6.24, 34.8], [-9.15, 5.83, 33.36], [-11.84, 1.55, 33.34], [-11.65, 6.24, 31.86], [-0.58, 1.98, 31.84], [-11.85, 1.56, 30.5], [-9.17, 5.83, 30.5], [-0.57, 1.98, 28.92], [-11.63, 6.24, 28.93], [-9.06, 5.79, 27.64], [-11.81, 1.48, 27.67]], "largest_force_eV_per_A": 0.076}, "notes_on_the_results": {"warnings": ["The joined cell has rearranged, moving an atom of O in MgMoO₄ by 1.3 Å and an atom of Sc in ScAl₃ by 2.2 Å, and another search could end elsewhere.", "The crystals have begun to react or mix, and the values include that. These atoms have lost at least half of their shortest bonds to their own crystal, and are bonded to the other: 1 Sc of ScAl₃ (from Al to O)."]}, "run_times": ["structure search with the learned potential PET-MAD and D3 (208 atoms): 478 s on 16 vCPUs (AMD EPYC).", "r²SCAN+rVV10 potentials and edges of a bulk crystal in our DFT code (24 atoms): 17 s on 16 vCPUs (Intel Xeon).", "HSE06 band edges of a bulk crystal in our DFT code (24 atoms): 19 s on 60 vCPUs (AMD EPYC).", "r²SCAN+rVV10 relaxation of a slab in our DFT code, 5 runs (64 to 208 atoms): 81 to 1,438 s each on 16 vCPUs (Intel Xeon).", "r²SCAN+rVV10 single point of a slab in our DFT code, 2 runs (208 atoms): 299 to 343 s each on 60 vCPUs (AMD EPYC).", "r²SCAN+rVV10 single point of a slab in our DFT code, 3 runs (64 to 144 atoms): 68 to 916 s each on 16 vCPUs (Intel Xeon)."]}